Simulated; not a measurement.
{"series": "The cleavage of hcp Ru on (0 0 0 1), with guests between sites, 1 in 4 cells", "what_changes": "the guest", "about": "These values are gathered from the members' own records, and the series may have further members that aren't given here. A pair of members is compared in the methods that have both. The methods disagree on it if two put it in opposite orders, each by more than any stated margin, and it's otherwise too close to tell if one is within that margin. Signs are counted likewise. A percentage is null where the mean size is within the margin. Agreement between methods doesn't show that they're right.", "quantities": [{"quantity": "the change in the relaxed work of separation, in eV for each guest", "methods_and_checks": [{"for": ["H"], "about": "The work of separation is the energy to part the crystal at a cut, per unit area, and so is the sum of the two new faces' energies. The rigid one moves the two sides apart with no atom relaxed, and the traction is its slope with the opening. The relaxed work's change for each guest is the guest's energy on the new face less that in the crystal, which is the segregation energy in Rice and Wang's theory of embrittlement. A negative one weakens the crystal. The number of guests is fixed, as in a fast fracture, and every cell is neutral. r²SCAN relaxed a member in VASP 6.6.1 (a patched build), and any other functional is a single point on its structures, strained to its own lattice but for HSE06 and r²SCAN+rVV10. On the cases calculated so far, the main method passed its check against published measurements, most of them taken from abstracts or at second hand: against hydrogen's measured heats of adsorption on metals, less those of solution, the sign was right in 16 of 16. The size was off by 27% (0.19 eV) at the median of 16, and typically 1.3 times the measured one, and the order was right in 96% of the pairs whose measurements differ by over 30%."}, {"for": ["B", "C", "N", "O", "F"], "about": "The work of separation is the energy to part the crystal at a cut, per unit area, and so is the sum of the two new faces' energies. The rigid one moves the two sides apart with no atom relaxed, and the traction is its slope with the opening. The relaxed work's change for each guest is the guest's energy on the new face less that in the crystal, which is the segregation energy in Rice and Wang's theory of embrittlement. A negative one weakens the crystal. The number of guests is fixed, as in a fast fracture, and every cell is neutral. r²SCAN relaxed a member in VASP 6.6.1 (a patched build), and any other functional is a single point on its structures, strained to its own lattice but for HSE06 and r²SCAN+rVV10. Values of this sort haven't been checked against measurements."}], "members": [{"member": "H", "r2SCAN": -1.0, "PBEsol": -0.95, "RPBE": -0.92, "r2SCAN+rVV10": -0.98}, {"member": "B", "r2SCAN": -1.17, "PBEsol": -1.12, "RPBE": -0.94, "r2SCAN+rVV10": -1.18}, {"member": "C", "r2SCAN": -1.71, "PBEsol": -1.57, "RPBE": -1.55, "r2SCAN+rVV10": -1.68}, {"member": "N", "r2SCAN": -2.97, "PBEsol": -2.92, "RPBE": -2.92, "r2SCAN+rVV10": -2.92}, {"member": "O", "r2SCAN": -4.06, "PBEsol": -4.21, "RPBE": -4.02, "r2SCAN+rVV10": -4.08}, {"member": "F", "r2SCAN": -5.88, "PBEsol": -6.22, "RPBE": -5.96, "r2SCAN+rVV10": -5.93}], "agreement": {"margin": 0.03, "all methods": {"on_each_member's_sign": {"agree": 6, "disagree": 0}, "on_each_pair's_order": {"agree": 14, "disagree": 0, "too_close_to_tell": 1}}, "PBEsol against r2SCAN": {"on_each_member's_sign": {"agree": 6, "disagree": 0}, "on_each_pair's_order": {"agree": 15, "disagree": 0}, "mean_difference": -0.0333, "mean_absolute_difference_as_percent_of_the_mean_size": 4.6, "mean_absolute_difference_in_changes_between_members_as_percent_of_their_mean_size": 8.7}, "RPBE against r2SCAN": {"on_each_member's_sign": {"agree": 6, "disagree": 0}, "on_each_pair's_order": {"agree": 14, "disagree": 0, "too_close_to_tell": 1}, "mean_difference": 0.08, "mean_absolute_difference_as_percent_of_the_mean_size": 3.8, "mean_absolute_difference_in_changes_between_members_as_percent_of_their_mean_size": 5.7}, "r2SCAN+rVV10 against r2SCAN": {"on_each_member's_sign": {"agree": 6, "disagree": 0}, "on_each_pair's_order": {"agree": 15, "disagree": 0}, "mean_difference": 0.00333, "mean_absolute_difference_as_percent_of_the_mean_size": 1.1, "mean_absolute_difference_in_changes_between_members_as_percent_of_their_mean_size": 2.0}}}, {"quantity": "the change in the peak of the rigid traction, in per cent", "methods_and_checks": [{"for": ["H"], "about": "The work of separation is the energy to part the crystal at a cut, per unit area, and so is the sum of the two new faces' energies. The rigid one moves the two sides apart with no atom relaxed, and the traction is its slope with the opening. The relaxed work's change for each guest is the guest's energy on the new face less that in the crystal, which is the segregation energy in Rice and Wang's theory of embrittlement. A negative one weakens the crystal. The number of guests is fixed, as in a fast fracture, and every cell is neutral. r²SCAN relaxed a member in VASP 6.6.1 (a patched build), and any other functional is a single point on its structures, strained to its own lattice but for HSE06 and r²SCAN+rVV10. On the cases calculated so far, the main method passed its check against published measurements, most of them taken from abstracts or at second hand: against hydrogen's measured heats of adsorption on metals, less those of solution, the sign was right in 16 of 16. The size was off by 27% (0.19 eV) at the median of 16, and typically 1.3 times the measured one, and the order was right in 96% of the pairs whose measurements differ by over 30%."}, {"for": ["B", "C", "N", "O", "F"], "about": "The work of separation is the energy to part the crystal at a cut, per unit area, and so is the sum of the two new faces' energies. The rigid one moves the two sides apart with no atom relaxed, and the traction is its slope with the opening. The relaxed work's change for each guest is the guest's energy on the new face less that in the crystal, which is the segregation energy in Rice and Wang's theory of embrittlement. A negative one weakens the crystal. The number of guests is fixed, as in a fast fracture, and every cell is neutral. r²SCAN relaxed a member in VASP 6.6.1 (a patched build), and any other functional is a single point on its structures, strained to its own lattice but for HSE06 and r²SCAN+rVV10. Values of this sort haven't been checked against measurements."}], "members": [{"member": "H", "r2SCAN": -8.1, "PBEsol": -7.2, "RPBE": -7.7, "r2SCAN+rVV10": -7.7}, {"member": "B", "r2SCAN": -3.9, "PBEsol": -2.3, "RPBE": -0.9, "r2SCAN+rVV10": -4.1}, {"member": "C", "r2SCAN": 2.0, "PBEsol": 4.7, "RPBE": 5.0, "r2SCAN+rVV10": 1.8}, {"member": "N", "r2SCAN": -7.3, "PBEsol": -4.4, "RPBE": -6.9, "r2SCAN+rVV10": -6.7}, {"member": "O", "r2SCAN": -12.5, "PBEsol": -11.0, "RPBE": -15.2, "r2SCAN+rVV10": -11.5}, {"member": "F", "r2SCAN": -33.4, "PBEsol": -36.0, "RPBE": -43.3, "r2SCAN+rVV10": -31.3}], "agreement": {"margin": 1.0, "all methods": {"on_each_member's_sign": {"agree": 5, "disagree": 0, "too_close_to_tell": 1}, "on_each_pair's_order": {"agree": 14, "disagree": 0, "too_close_to_tell": 1}}, "PBEsol against r2SCAN": {"on_each_member's_sign": {"agree": 6, "disagree": 0}, "on_each_pair's_order": {"agree": 14, "disagree": 0, "too_close_to_tell": 1}, "mean_difference": 1.17, "mean_absolute_difference_as_percent_of_the_mean_size": 18.2, "mean_absolute_difference_in_changes_between_members_as_percent_of_their_mean_size": 16.2}, "RPBE against r2SCAN": {"on_each_member's_sign": {"agree": 5, "disagree": 0, "too_close_to_tell": 1}, "on_each_pair's_order": {"agree": 14, "disagree": 0, "too_close_to_tell": 1}, "mean_difference": -0.967, "mean_absolute_difference_as_percent_of_the_mean_size": 28.9, "mean_absolute_difference_in_changes_between_members_as_percent_of_their_mean_size": 40.1}, "r2SCAN+rVV10 against r2SCAN": {"on_each_member's_sign": {"agree": 6, "disagree": 0}, "on_each_pair's_order": {"agree": 14, "disagree": 0, "too_close_to_tell": 1}, "mean_difference": 0.617, "mean_absolute_difference_as_percent_of_the_mean_size": 6.7, "mean_absolute_difference_in_changes_between_members_as_percent_of_their_mean_size": 7.5}}}]}